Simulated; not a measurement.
{"series": "Ir clusters on bare α-Al₂O₃(0001)", "what_changes": "the number of atoms", "about": "These values are gathered from the members' own records, and the series may have further members that aren't given here. A pair of members is compared in the methods that have both. The methods disagree on it if two put it in opposite orders, each by more than any stated margin, and it's otherwise too close to tell if one is within that margin. Signs are counted likewise. A percentage is null where the mean size is within the margin. Agreement between methods doesn't show that they're right.", "quantities": [{"quantity": "heaped less flat, for the whole cluster (positive if flat is lower), in eV", "methods_and_checks": ["Slab DFT in our DFT code, on the lowest flat and heaped clusters that a search with learned potentials and DFT found. Each semilocal method relaxed those, and any hybrid's or VASP's values are single points. A positive binding is a gain. One that breaks or much stretches a bond of the slab counts as reacted, and is used only where no other was found, or where most clusters react. A cluster is heaped if an atom sits on top of others, or stands over 1.2 Å above one and clearly further from the slab, so an upright one counts. Any other is called flat, and can be tilted, puckered or even three-dimensional. Either may be a saddle. This method missed our own marks against measurements. In r²SCAN+rVV10, dimers' binding on metals had a median error of 47% (0.09 eV; always guessing the measured median gives 34%), too strong in 6 of 14, with the right sign in 10 of 11 changes over 0.1 eV. Lone atoms' binding, nearly all on metals, had a median error of 26% (0.53 eV; always guessing the measured median gives 15%), too strong in 21 of 26, with the right sign in 48 of 62 changes over 0.1 eV. Whether the flat cluster of six is the lower gave the observed wetting in 50 of 59 pairs, and wrongly said 'wets' in 9 and 'does not wet' in 0, while guessing that metals alone are wetted gets 50. No nitride, silica or passivated face was among these. The search can miss a form's lowest cluster, and the slab, its mesh or a sheet's cell can be too small. A search of twice the effort from another seed, on 25 random pairs whose surface mostly stays intact, ended over 0.1 eV lower for 8 of 129 structures and as much higher for 1 (by at most 1.2 eV, or 11% of that one's binding against free atoms). It found 6 forms that the first hadn't, and missed 3. With a denser mesh (and a metal one layer thicker) or a wider sheet, the binding per atom of 12 clusters of four against free atoms moved by at most 0.09 eV (2%). Heaped less flat moved by at most 0.11 eV (10% of its mean size), but for one case whose new search missed the lowest heap, by 2.0 eV."], "members": [{"member": "2 atoms", "note": "Its flat form's atoms differ in height by 1.3 Å, so that form isn't a level layer.", "r²SCAN+rVV10": 0.85, "PBEsol": 0.73, "rev-vdW-DF2": 0.66, "HSE06+D3(BJ)": 0.8}, {"member": "3 atoms", "note": "Its flat form's atoms differ in height by 1.5 Å, so that form isn't a level layer.", "r²SCAN+rVV10": 0.17, "PBEsol": 0.17, "rev-vdW-DF2": 0.16}, {"member": "4 atoms", "note": "Its flat form's atoms differ in height by 1.3 Å, so that form isn't a level layer. Its own record lists doubts.", "r²SCAN+rVV10": 0.21, "PBEsol": 0.3, "rev-vdW-DF2": 0.15, "HSE06+D3(BJ)": -0.06}, {"member": "5 atoms", "note": "Its flat form's atoms differ in height by 1.3 Å, so that form isn't a level layer. Its own record lists doubts.", "r²SCAN+rVV10": -0.21, "PBEsol": -0.16, "rev-vdW-DF2": -0.13}, {"member": "6 atoms", "note": "Its flat form's atoms differ in height by 1.4 Å, so that form isn't a level layer. Its own record lists doubts.", "r²SCAN+rVV10": -0.12, "PBEsol": -0.08, "rev-vdW-DF2": -0.13, "HSE06+D3(BJ)": 0.03}], "agreement": {"margin": 0.05, "all methods": {"on_each_member's_sign": {"agree": 3, "disagree": 1, "too_close_to_tell": 1}, "on_each_pair's_order": {"agree": 7, "disagree": 1, "too_close_to_tell": 2}}, "PBEsol against r²SCAN+rVV10": {"on_each_member's_sign": {"agree": 5, "disagree": 0}, "on_each_pair's_order": {"agree": 9, "disagree": 0, "too_close_to_tell": 1}, "mean_difference": 0.012, "mean_absolute_difference_as_percent_of_the_mean_size": 19.2, "mean_absolute_difference_in_changes_between_members_as_percent_of_their_mean_size": 19.2}, "rev-vdW-DF2 against r²SCAN+rVV10": {"on_each_member's_sign": {"agree": 5, "disagree": 0}, "on_each_pair's_order": {"agree": 8, "disagree": 0, "too_close_to_tell": 2}, "mean_difference": -0.038, "mean_absolute_difference_as_percent_of_the_mean_size": 22.4, "mean_absolute_difference_in_changes_between_members_as_percent_of_their_mean_size": 24.1}, "HSE06+D3(BJ) against r²SCAN+rVV10": {"on_each_member's_sign": {"agree": 1, "disagree": 1, "too_close_to_tell": 1}, "on_each_pair's_order": {"agree": 2, "disagree": 1}, "mean_difference": -0.0567, "mean_absolute_difference_as_percent_of_the_mean_size": 39.8, "mean_absolute_difference_in_changes_between_members_as_percent_of_their_mean_size": 43.3}}}, {"quantity": "binding of the last atom, against a lone adatom, in eV", "methods_and_checks": ["Slab DFT in our DFT code, on the lowest flat and heaped clusters that a search with learned potentials and DFT found. Each semilocal method relaxed those, and any hybrid's or VASP's values are single points. A positive binding is a gain. One that breaks or much stretches a bond of the slab counts as reacted, and is used only where no other was found, or where most clusters react. A cluster is heaped if an atom sits on top of others, or stands over 1.2 Å above one and clearly further from the slab, so an upright one counts. Any other is called flat, and can be tilted, puckered or even three-dimensional. Either may be a saddle. This method missed our own marks against measurements. In r²SCAN+rVV10, dimers' binding on metals had a median error of 47% (0.09 eV; always guessing the measured median gives 34%), too strong in 6 of 14, with the right sign in 10 of 11 changes over 0.1 eV. Lone atoms' binding, nearly all on metals, had a median error of 26% (0.53 eV; always guessing the measured median gives 15%), too strong in 21 of 26, with the right sign in 48 of 62 changes over 0.1 eV. Whether the flat cluster of six is the lower gave the observed wetting in 50 of 59 pairs, and wrongly said 'wets' in 9 and 'does not wet' in 0, while guessing that metals alone are wetted gets 50. No nitride, silica or passivated face was among these. The search can miss a form's lowest cluster, and the slab, its mesh or a sheet's cell can be too small. A search of twice the effort from another seed, on 25 random pairs whose surface mostly stays intact, ended over 0.1 eV lower for 8 of 129 structures and as much higher for 1 (by at most 1.2 eV, or 11% of that one's binding against free atoms). It found 6 forms that the first hadn't, and missed 3. With a denser mesh (and a metal one layer thicker) or a wider sheet, the binding per atom of 12 clusters of four against free atoms moved by at most 0.09 eV (2%). Heaped less flat moved by at most 0.11 eV (10% of its mean size), but for one case whose new search missed the lowest heap, by 2.0 eV."], "members": [{"member": "2 atoms", "note": "Its flat form's atoms differ in height by 1.3 Å, so that form isn't a level layer.", "r²SCAN+rVV10": 3.17, "PBEsol": 3.53, "rev-vdW-DF2": 3.26, "HSE06+D3(BJ)": 2.81}, {"member": "3 atoms", "note": "Its flat form's atoms differ in height by 1.5 Å, so that form isn't a level layer.", "r²SCAN+rVV10": 2.97, "PBEsol": 3.44, "rev-vdW-DF2": 3.11}, {"member": "4 atoms", "note": "Its flat form's atoms differ in height by 1.3 Å, so that form isn't a level layer. Its own record lists doubts.", "r²SCAN+rVV10": 3.44, "PBEsol": 4.13, "rev-vdW-DF2": 3.64}, {"member": "5 atoms", "note": "Its flat form's atoms differ in height by 1.3 Å, so that form isn't a level layer. Its own record lists doubts.", "r²SCAN+rVV10": 3.3, "PBEsol": 3.49, "rev-vdW-DF2": 3.24}, {"member": "6 atoms", "note": "Its flat form's atoms differ in height by 1.4 Å, so that form isn't a level layer. Its own record lists doubts.", "r²SCAN+rVV10": 3.68, "PBEsol": 4.15, "rev-vdW-DF2": 3.93}], "agreement": {"margin": 0.05, "all methods": {"on_each_member's_sign": {"agree": 5, "disagree": 0}, "on_each_pair's_order": {"agree": 7, "disagree": 0, "too_close_to_tell": 3}}, "PBEsol against r²SCAN+rVV10": {"on_each_member's_sign": {"agree": 5, "disagree": 0}, "on_each_pair's_order": {"agree": 7, "disagree": 0, "too_close_to_tell": 3}, "mean_difference": 0.436, "mean_absolute_difference_as_percent_of_the_mean_size": 13.2, "mean_absolute_difference_in_changes_between_members_as_percent_of_their_mean_size": 65.7}, "rev-vdW-DF2 against r²SCAN+rVV10": {"on_each_member's_sign": {"agree": 5, "disagree": 0}, "on_each_pair's_order": {"agree": 9, "disagree": 0, "too_close_to_tell": 1}, "mean_difference": 0.124, "mean_absolute_difference_as_percent_of_the_mean_size": 4.5, "mean_absolute_difference_in_changes_between_members_as_percent_of_their_mean_size": 43.2}}}, {"quantity": "energy per atom over the bulk metal, in eV", "methods_and_checks": ["Slab DFT in our DFT code, on the lowest flat and heaped clusters that a search with learned potentials and DFT found. Each semilocal method relaxed those, and any hybrid's or VASP's values are single points. A positive binding is a gain. One that breaks or much stretches a bond of the slab counts as reacted, and is used only where no other was found, or where most clusters react. A cluster is heaped if an atom sits on top of others, or stands over 1.2 Å above one and clearly further from the slab, so an upright one counts. Any other is called flat, and can be tilted, puckered or even three-dimensional. Either may be a saddle. This method missed our own marks against measurements. In r²SCAN+rVV10, dimers' binding on metals had a median error of 47% (0.09 eV; always guessing the measured median gives 34%), too strong in 6 of 14, with the right sign in 10 of 11 changes over 0.1 eV. Lone atoms' binding, nearly all on metals, had a median error of 26% (0.53 eV; always guessing the measured median gives 15%), too strong in 21 of 26, with the right sign in 48 of 62 changes over 0.1 eV. Whether the flat cluster of six is the lower gave the observed wetting in 50 of 59 pairs, and wrongly said 'wets' in 9 and 'does not wet' in 0, while guessing that metals alone are wetted gets 50. No nitride, silica or passivated face was among these. The search can miss a form's lowest cluster, and the slab, its mesh or a sheet's cell can be too small. A search of twice the effort from another seed, on 25 random pairs whose surface mostly stays intact, ended over 0.1 eV lower for 8 of 129 structures and as much higher for 1 (by at most 1.2 eV, or 11% of that one's binding against free atoms). It found 6 forms that the first hadn't, and missed 3. With a denser mesh (and a metal one layer thicker) or a wider sheet, the binding per atom of 12 clusters of four against free atoms moved by at most 0.09 eV (2%). Heaped less flat moved by at most 0.11 eV (10% of its mean size), but for one case whose new search missed the lowest heap, by 2.0 eV."], "members": [{"member": "2 atoms", "note": "Its flat form's atoms differ in height by 1.3 Å, so that form isn't a level layer.", "r²SCAN+rVV10": 3.79, "PBEsol": 4.09, "rev-vdW-DF2": 3.73}, {"member": "3 atoms", "note": "Its flat form's atoms differ in height by 1.5 Å, so that form isn't a level layer.", "r²SCAN+rVV10": 3.33, "PBEsol": 3.53, "rev-vdW-DF2": 3.24}, {"member": "4 atoms", "note": "Its flat form's atoms differ in height by 1.3 Å, so that form isn't a level layer. Its own record lists doubts.", "r²SCAN+rVV10": 2.98, "PBEsol": 3.08, "rev-vdW-DF2": 2.86}, {"member": "5 atoms", "note": "Its flat form's atoms differ in height by 1.3 Å, so that form isn't a level layer. Its own record lists doubts.", "r²SCAN+rVV10": 2.8, "PBEsol": 2.94, "rev-vdW-DF2": 2.72}, {"member": "6 atoms", "note": "Its flat form's atoms differ in height by 1.4 Å, so that form isn't a level layer. Its own record lists doubts.", "r²SCAN+rVV10": 2.61, "PBEsol": 2.73, "rev-vdW-DF2": 2.5}], "agreement": {"margin": 0.04, "all methods": {"on_each_member's_sign": {"agree": 5, "disagree": 0}, "on_each_pair's_order": {"agree": 10, "disagree": 0}}, "PBEsol against r²SCAN+rVV10": {"on_each_member's_sign": {"agree": 5, "disagree": 0}, "on_each_pair's_order": {"agree": 10, "disagree": 0}, "mean_difference": 0.172, "mean_absolute_difference_as_percent_of_the_mean_size": 5.5, "mean_absolute_difference_in_changes_between_members_as_percent_of_their_mean_size": 16.6}, "rev-vdW-DF2 against r²SCAN+rVV10": {"on_each_member's_sign": {"agree": 5, "disagree": 0}, "on_each_pair's_order": {"agree": 10, "disagree": 0}, "mean_difference": -0.092, "mean_absolute_difference_as_percent_of_the_mean_size": 3.0, "mean_absolute_difference_in_changes_between_members_as_percent_of_their_mean_size": 5.2}}}]}